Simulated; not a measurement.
{"formula": "BaLaInO4", "space_group": "P2_1/c", "property": "elastic stiffness", "method": {"name": "r²SCAN, from the stresses under strains of about 1% with the atoms relaxed, at 0 K", "program": "dft", "known_error": "In our tests of r²SCAN on semiconductors and insulators without moments, the bulk modulus was typically 6% from the measured one (167 crystals), and the shear modulus 4%, mostly too high (57)."}, "notes": ["The constants are the independent ones, in Voigt's notation, with x along a and y in the plane of a and b.", "The first three moduli are a polycrystal's, as Hill's means of Reuss's and Voigt's bounds, and they give the sound speeds and the Debye temperature. The hydrostatic bulk modulus is a single crystal's, in the limit of zero pressure. The minimum conductivity is Cahill's estimate of what vibrations alone would carry in the same solid fully disordered, at high temperature, and isn't the crystal's.", "An elastically stable crystal can still have unstable vibrations.", "The remaining notes are on the crystal's structure and ground state.", "The gap in r²SCAN is typically 20 to 30% too narrow, by our tests."], "caution": "The crystal's structure or ground state is in some doubt; see the notes after the results.", "structure": {"cell": {"a": 9.178, "b": 6.134, "c": 8.33, "beta": 103.15}, "sites": [["Ba", "4e", 0.1443, 0.2494, 0.0277], ["La", "4e", 0.4506, 0.7482, 0.6094], ["In", "4e", 0.1657, 0.7463, 0.2931], ["O", "4e", 0.0116, 0.0122, 0.226], ["O", "4e", 0.1756, 0.6947, 0.0456], ["O", "4e", 0.3518, 0.0001, 0.8676], ["O", "4e", 0.3773, 0.5374, 0.8302]], "relaxed_in": "r²SCAN", "starting_structure": "a guess, made by putting other elements into another crystal's structure, and relaxing or resizing it with learned potentials"}, "values": {"bulk_modulus_GPa": 109, "shear_modulus_GPa": 46.6, "young_modulus_GPa": 122, "poisson_ratio": 0.31, "elastically_stable": true, "elastic_constants_GPa": {"C11": 187, "C12": 74.6, "C13": 82.9, "C22": 196, "C23": 60.6, "C33": 170, "C44": 41.8, "C55": 54.7, "C66": 32.2, "C15": -3.7, "C25": 2.6, "C35": 10.7, "C46": -0.8}, "density_g_per_cm3": 6.62, "hydrostatic_bulk_modulus_GPa": 109, "bulk_modulus_bounds_GPa": [109, 110], "shear_modulus_bounds_GPa": [45.1, 48.1], "universal_anisotropy_index": 0.33, "bulk_over_shear_modulus": 2.35, "young_moduli_along_x_y_z_GPa": [134, 161, 126], "linear_compressibilities_along_x_y_z_per_TPa": [2.51, 3.03, 3.63], "longitudinal_sound_speed_km_per_s": 5.09, "transverse_sound_speed_km_per_s": 2.65, "mean_sound_speed_km_per_s": 2.97, "debye_temperature_K": 349, "minimum_lattice_thermal_conductivity_W_per_m_K": 0.9}, "ground_state": {"method": "r²SCAN", "program": "dft", "energy_above_hull_meV_per_atom": 0, "magnetic_order": "none"}, "notes_on_the_results": {"notes": ["The remaining notes are on the crystal's structure and ground state.", "Learned potentials relaxed some other structures of this formula and put them higher, and DFT didn't calculate them, so one may still be lower."]}, "run_times": {"this_property": ["r²SCAN relaxation in a fixed cell for the elastic constants, 9 runs (28 atoms, 48 k-points): from 16 s (2 steps) to 39 s (5 steps) on 16 vCPUs (AMD EPYC), summing to 4.5 min."]}}